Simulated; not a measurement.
{"material": "P-42₁c Pd₄Se(100) on F-43m CdTe(110)", "family": "metals on semiconductors and insulators", "design": {"substrate": "CdTe", "film": "Pd4Se", "fit": 1}, "method": "One abrupt interface between two stoichiometric slabs in vacuum, at 0 K, with the film strained to the substrate. Indices are on the axes of each space group's standard setting. Each crystal was relaxed beforehand in r²SCAN+rVV10 in VASP. The learned potential PET-MAD ranked its faces and endings, and with D3 chose the arrangement, and but for magnetic metals and some other magnets set the film's thinning and inner displacements and each slab's far face, which DFT holds as they are. r²SCAN+rVV10 in our DFT code (PAW, 480 eV, dipole correction) relaxed up to 6 Å on each side of the interface, and the same atoms of each slab alone, for up to three pairs of endings. The values are those of the pair with the highest work of separation less the cost of its two cuts, which is the potential's less what the bare slabs gain in DFT. Band edges are those of the unstrained bulk crystals in HSE06, plus any spin–orbit shift from r²SCAN in VASP, lined up by the atoms' potentials in each slab's middle, and followed to the interface along any field there.", "check_against_measurements": {"summary": "The barriers were compared with published measurements on 249 pairs, whatever face was measured and with a pair's two barriers related by its measured gap, and were 0.45 eV off for electrons and 0.53 for holes (root mean square), with the largest misses on wide gaps. Their differences between two substrates under one metal beat predicting none, though for electrons only narrowly without the gaps of over 5 eV, but those between two metals on one substrate didn't: they were 0.44 eV off against 0.38, though 70% of those measured at 0.2 eV or more had the right sign. The works were compared with those of 62 pairs, mostly from liquid drops on ceramics or glass and then raised by 28% (the median by which the solid metals' calculated surface energies exceed their liquids' measured surface tensions), and were 0.76 J/m² too high on average, most of all on nitrides, SiC and diamond, and their differences were worse than predicting none (1.04 against 0.54 J/m²). The dipole is unchecked. Where two metals' barriers were calculated to differ by 0.65 eV or more, the measured difference was typically a third of that, so a ranking of metals is the calculation's, and may not hold in real contacts. The 25 electron barriers that were calculated at 0.6 eV or less, with 1.5 eV or more for holes, were 0.5 eV too low on average. About a fifth of the library was added after this comparison: most of its magnets, ordered alloys and semimetals, every crystal of over 24 atoms, and those with Pr, Nd or a noble gas. Eleven electron barriers with those metals, seven of them Cr's, were then 0.77 eV off, or 0.43 without Cr on BN, which was 2.2 eV too low. Three more were stopped unfinished.", "properties": {"electron barrier": {"bar": "missed, with an error in a change of substrate of 0.63 eV, against a bar of 0.40 and 1.31 for predicting no change", "least_change_taken_as_resolved": "0.65 eV"}, "hole barrier": {"bar": "missed, with an error in a change of substrate of 0.80 eV, against a bar of 0.40 and 1.71 for predicting no change", "least_change_taken_as_resolved": "0.8 eV"}}, "failed": {"a barrier's change between two metals on one substrate": "an error of 0.44 eV, against a bar of 0.40 and 0.38 for predicting no change", "work of separation": "an error in a change of 1.04 J/m², against a bar of 0.45 and 0.54 for predicting no change"}}, "known_limit": "Against measurements of liquid metals on crystals with a gap, this method's works of separation did worse than predicting no change. They are those of ideal, clean faces, and can be many times the measured ones, above all on diamond, SiC and nitrides. Our DFT code often warns that a k-mesh, which is shifted off Γ, lacks the crystal's symmetry. For 107 bulk crystals with that warning, the HSE06 gaps were within 0.1 eV of VASP's. Its effect on the slabs is untested.", "warnings": ["Nothing tests how far the two crystals would react in time, or whether this interface could be grown. Other faces, endings or oxygen contents can give very different values."], "caution": "Some of these results are doubtful; see the notes after them.", "substrate": {"formula": "CdTe", "space_group": "F-43m", "lattice_lengths_A": [6.527, 6.527, 6.527], "face": "(110)", "cells_in_the_ending": 1, "outer_planes_before_relaxing": "CdTe, CdTe at 2.3 Å", "on_the_relaxed_bare_face": "each element's outermost atom lies at a depth of 0.0 Å for Te and 0.8 Å for Cd", "hse06_gap_eV": 1.29, "r2scan_rvv10_gap_without_spin_orbit_coupling_eV": 1.17, "spin_orbit_coupling_included": true, "bare_ionisation_energy_eV": 5.45, "bare_electron_affinity_eV": 4.16}, "film": {"formula": "Pd4Se", "space_group": "P-42_1c", "lattice_lengths_A": [5.255, 5.255, 5.677], "face": "(100)", "cells_in_the_ending": 1, "outer_planes_before_relaxing": "Pd, Pd₂ at 0.6 Å, Pd at 1.3 Å, Se at 2.0 Å", "on_the_relaxed_bare_face": "each element's outermost atom lies at a depth of 0.0 Å for Pd and 1.6 Å for Se", "note": "The lattice lengths are the unstrained crystal's, and the bare levels the strained film's.", "bare_work_function_eV": 4.84}, "fit": "5 cells of Pd₄Se(100) on 5 of CdTe(110), with [011] along [1-1-2], in 150.6 Å² and 225 atoms; the film is strained by +3.4% and −2.3% in the plane and −0.4% along its normal", "values": {"electron_barrier_eV": 0.27, "hole_barrier_eV": 1.02, "work_of_separation_J_per_m2": 1.79, "shortest_distance_across_A": 2.58, "interface_dipole_eV": 0.42}, "standard_errors": {}, "definitions": {"electron_barrier_eV": "The substrate's conduction edge less the Fermi level.", "hole_barrier_eV": "The Fermi level less the substrate's valence edge.", "work_of_separation_J_per_m2": "The energy to part the interface into two relaxed slabs, with the film still strained.", "shortest_distance_across_A": "The shortest distance between an atom of the substrate and one of the film.", "interface_dipole_eV": "How far joining raises the film's levels against the substrate's, from where a common vacuum level puts them."}, "search": ["the learned potential PET-MAD, with D3's dispersion, relaxed 32 placings of 2 pairs of endings, and has a work of separation of 1.76 J/m² for this one", "CdTe ends, before relaxing and in one cell of its face, in CdTe, CdTe at 2.3 Å", "Pd₄Se ends, before relaxing and in one cell of its face, in Pd, Pd₂ at 0.6 Å, Pd at 1.3 Å, Se at 2.0 Å"], "other_endings": ["in the same DFT with Pd₄Se ending in Se, Pd at 0.7 Å, Pd₂ at 1.3 Å, Pd at 2.0 Å, which ranks 1.08 J/m² behind: electron barrier 0.51 eV, hole barrier 0.78 eV, dipole +0.49 eV and work of separation 0.66 J/m², with a bare work function of 5.16 eV for Pd₄Se and Pd–Te nearest across (its joined cell's furthest atom, of Se, moved 1.12 Å)"], "bonding": "shortest distance across 2.58 Å (Pd–Te, the film's atom first); contacts within 1.17 times their covalent radii and 0.7 Å of both atoms' shortest: Pd–Te 13.9 per nm² at 2.58–2.96 Å, Pd–Cd 15.3 per nm² at 2.60–3.18 Å", "structure": {"cell_A": [[4.615, 6.527, 0.0], [-13.846, 13.054, 0.0], [0.0, 0.0, 48.0]], "symbols": "Cd Te Cd Te Cd Te Cd Te Cd Te Cd Te Cd Te Cd Te Cd Te Cd Te Cd Te Cd Te Cd Te Cd Te Cd Te Cd Te Cd Te Cd Te Cd Te Cd Te Cd Te Cd Te Cd Te Cd Te Cd Te Cd Te Cd Te Cd Te Cd Te Cd Te Cd Te Cd Te Cd Te Cd Te Cd Te Cd Te Cd Te Cd Te Cd Te Cd Te Cd Te Cd Te Cd Te Cd Te Cd Te Cd Te Cd Te Cd Te Cd Te Cd Te Se Pd Pd Pd Pd Se Pd Pd Pd Pd Se Pd Pd Pd Pd Se Pd Pd Pd Pd Se Pd Pd Pd Pd Se Pd Pd Pd Pd Se Pd Pd Pd Pd Se Pd Pd Pd Pd Se Pd Pd Pd Pd Se Pd Pd Pd Pd Se Pd Pd Pd Pd Se Pd Pd Pd Pd Se Pd Pd Pd Pd Se Pd Pd Pd Pd Se Pd Pd Pd Pd Se Pd Pd Pd Pd Se Pd Pd Pd Pd Se Pd Pd Pd Pd Se Pd Pd Pd Pd Se Pd Pd Pd Pd Se Pd Pd Pd Pd Se Pd Pd Pd Pd Se Pd Pd Pd Pd Se Pd Pd Pd Pd Se Pd Pd Pd Pd", "substrate_atoms": 100, "positions_from_the_learned_potential_A": [[-6.93, 16.79, 7.39], [-9.23, 18.09, 6.59], [-9.23, 12.99, 9.01], [-6.93, 14.63, 9.14], [-6.92, 16.32, 11.4], [-9.23, 17.95, 11.4], [0.0, 0.0, 13.71], [-6.92, 14.69, 13.71], [-6.92, 16.32, 16.01], [-9.23, 17.95, 16.01], [-9.23, 13.05, 18.32], [-6.92, 14.69, 18.32], [-6.92, 16.32, 20.63], [-9.23, 17.95, 20.63], [-9.23, 13.05, 22.94], [-6.92, 14.69, 22.94], [-7.0, 16.41, 25.14], [-9.35, 17.91, 25.26], [-8.99, 12.04, 27.87], [-7.36, 14.83, 27.57], [-2.31, 10.26, 7.39], [-4.62, 11.57, 6.59], [-4.62, 6.46, 9.01], [-2.31, 8.11, 9.14], [-2.31, 9.79, 11.4], [-4.62, 11.42, 11.4], [-4.62, 13.05, 13.71], [-2.31, 8.16, 13.71], [-2.31, 9.79, 16.01], [-4.62, 11.42, 16.01], [-4.62, 6.53, 18.32], [-2.31, 8.16, 18.32], [-2.31, 9.79, 20.63], [-4.62, 11.42, 20.63], [-4.62, 6.53, 22.94], [-2.31, 8.16, 22.94], [-2.22, 9.83, 25.27], [-4.64, 11.37, 25.26], [-4.28, 6.11, 27.98], [-1.77, 9.39, 28.21], [-6.93, 10.26, 7.39], [-9.23, 11.57, 6.59], [-4.62, 12.99, 9.01], [-6.93, 8.11, 9.14], [-6.92, 9.79, 11.4], [-9.23, 11.42, 11.4], [-9.23, 13.05, 13.71], [-6.92, 8.16, 13.71], [-6.92, 9.79, 16.01], [-9.23, 11.42, 16.01], [-4.62, 13.05, 18.32], [-6.92, 8.16, 18.32], [-6.92, 9.79, 20.63], [-9.23, 11.42, 20.63], [-4.62, 13.05, 22.94], [-6.92, 8.16, 22.94], [-6.95, 9.73, 25.23], [-9.24, 11.36, 25.19], [-5.16, 12.4, 27.8], [-7.49, 8.54, 27.89], [2.3, 3.73, 7.39], [-0.0, 5.04, 6.59], [-9.23, 19.51, 9.01], [-11.54, 14.63, 9.14], [2.31, 3.26, 11.4], [-0.0, 4.9, 11.4], [0.0, 6.53, 13.71], [-11.54, 14.69, 13.71], [2.31, 3.26, 16.01], [0.0, 4.9, 16.01], [0.0, 0.0, 18.32], [-11.54, 14.69, 18.32], [2.31, 3.26, 20.63], [-0.0, 4.9, 20.63], [0.0, 0.0, 22.94], [-11.54, 14.69, 22.94], [-11.47, 16.11, 25.35], [0.09, 4.7, 25.0], [-9.3, 18.31, 28.07], [-11.74, 13.93, 27.13], [-2.31, 3.73, 7.39], [-4.62, 5.04, 6.59], [-0.0, 6.46, 9.01], [2.3, 8.11, 9.14], [-2.31, 3.26, 11.4], [-4.62, 4.9, 11.4], [-4.62, 6.53, 13.71], [2.31, 8.16, 13.71], [-2.31, 3.26, 16.01], [-4.62, 4.9, 16.01], [-0.0, 6.53, 18.32], [2.31, 8.16, 18.32], [-2.31, 3.26, 20.63], [-4.62, 4.9, 20.63], [-0.0, 6.53, 22.94], [2.31, 8.16, 22.94], [-2.39, 3.37, 25.11], [-4.61, 5.07, 25.32], [0.47, 5.77, 27.45], [-2.0, 2.49, 27.85], [-10.66, 10.53, 41.41], [-9.04, 12.19, 40.54], [-11.86, 12.2, 40.15], [-7.73, 15.96, 39.93], [-9.57, 9.41, 39.57], [-8.34, 13.83, 38.84], [-10.0, 11.81, 38.05], [-8.14, 17.31, 37.5], [-6.55, 14.89, 37.36], [-8.49, 9.53, 36.84], [-10.7, 10.46, 36.18], [-9.1, 12.34, 35.47], [-11.91, 12.19, 34.92], [-7.88, 15.88, 34.73], [-9.65, 9.42, 34.22], [-8.4, 13.78, 33.5], [-10.0, 11.84, 32.95], [-8.15, 17.37, 32.2], [-6.66, 14.99, 32.12], [-8.53, 9.45, 31.5], [-10.64, 10.64, 30.94], [-9.02, 12.41, 30.44], [-11.7, 12.56, 29.59], [-7.91, 16.34, 29.61], [-9.72, 9.45, 28.93], [-11.59, 15.75, 41.41], [-9.97, 17.41, 40.54], [1.06, 4.37, 40.15], [0.57, 1.61, 39.93], [-10.49, 14.63, 39.57], [-9.26, 19.06, 38.84], [-10.92, 17.04, 38.05], [0.17, 2.95, 37.5], [-12.09, 13.58, 37.36], [-9.41, 14.75, 36.84], [-11.63, 15.68, 36.18], [-10.02, 17.56, 35.47], [1.01, 4.36, 34.92], [0.42, 1.52, 34.73], [-10.57, 14.7, 34.23], [-9.32, 18.97, 33.58], [-10.88, 17.11, 32.91], [0.44, 2.94, 32.36], [-12.04, 13.6, 32.16], [-9.5, 14.91, 31.58], [-11.76, 15.44, 30.49], [-10.38, 17.44, 30.32], [0.69, 4.4, 29.8], [0.27, 1.5, 28.93], [-9.85, 14.65, 28.79], [-4.2, 6.62, 41.41], [-2.58, 8.28, 40.54], [-5.4, 8.29, 40.15], [-1.27, 12.05, 39.93], [-3.11, 5.49, 39.57], [-1.87, 9.92, 38.84], [-3.54, 7.9, 38.05], [-6.29, 6.86, 37.5], [-4.7, 4.45, 37.36], [-2.03, 5.61, 36.84], [-4.24, 6.55, 36.18], [-2.63, 8.43, 35.47], [-5.45, 8.27, 34.92], [-1.42, 11.97, 34.73], [-3.19, 5.51, 34.2], [-1.96, 9.8, 33.62], [-3.59, 7.86, 32.84], [-6.52, 6.63, 32.24], [-0.17, 10.76, 32.11], [-2.04, 5.53, 31.5], [-4.41, 6.38, 31.12], [-2.91, 7.7, 29.77], [-5.71, 7.96, 29.66], [-1.61, 11.68, 29.62], [-1.88, 5.08, 28.76], [1.34, 7.92, 41.41], [-1.66, 3.05, 40.54], [0.14, 9.59, 40.15], [-0.35, 6.83, 39.93], [2.43, 6.8, 39.57], [-0.95, 4.7, 38.84], [-2.61, 2.68, 38.05], [-0.76, 8.17, 37.5], [0.84, 5.75, 37.36], [3.51, 6.92, 36.84], [1.3, 7.85, 36.18], [-1.71, 3.21, 35.47], [0.09, 9.58, 34.92], [-0.5, 6.75, 34.73], [2.35, 6.84, 34.22], [-0.98, 4.62, 33.52], [-2.59, 2.76, 32.95], [-0.87, 8.06, 32.24], [0.87, 5.74, 32.16], [3.69, 6.93, 31.53], [1.36, 7.87, 31.16], [-1.51, 2.96, 30.44], [0.56, 9.93, 29.33], [-0.32, 7.13, 29.6], [2.4, 6.64, 29.05], [-5.13, 11.84, 41.41], [-3.51, 13.5, 40.54], [-6.32, 13.51, 40.15], [-6.81, 10.74, 39.93], [-4.03, 10.72, 39.57], [-7.41, 8.61, 38.84], [-4.46, 13.12, 38.05], [-7.22, 12.09, 37.5], [-5.63, 9.67, 37.36], [-2.95, 10.84, 36.84], [-5.17, 11.77, 36.18], [-3.56, 13.65, 35.47], [-6.37, 13.49, 34.92], [-6.96, 10.66, 34.73], [-4.15, 10.83, 34.17], [-7.49, 8.5, 33.53], [-4.57, 13.25, 32.75], [-7.14, 12.01, 32.36], [-5.72, 9.53, 32.1], [-3.05, 10.47, 31.61], [-5.19, 11.7, 30.91], [-3.74, 13.47, 29.92], [-6.64, 13.53, 29.76], [-6.96, 10.65, 29.38], [-4.12, 10.23, 29.14]], "relaxed_positions_A": [[-6.93, 16.79, 7.39], [-9.23, 18.09, 6.59], [-9.23, 12.99, 9.01], [-6.93, 14.63, 9.14], [-6.92, 16.32, 11.4], [-9.23, 17.95, 11.4], [0.0, 0.0, 13.71], [-6.92, 14.69, 13.71], [-6.92, 16.32, 16.01], [-9.23, 17.95, 16.01], [-9.23, 13.05, 18.32], [-6.92, 14.69, 18.32], [-6.92, 16.32, 20.63], [-9.23, 17.95, 20.63], [-9.23, 13.05, 22.94], [-6.92, 14.69, 22.94], [-7.0, 16.42, 25.15], [-9.37, 17.9, 25.24], [-9.02, 12.0, 27.89], [-7.34, 14.89, 27.62], [-2.31, 10.26, 7.39], [-4.62, 11.57, 6.59], [-4.62, 6.46, 9.01], [-2.31, 8.11, 9.14], [-2.31, 9.79, 11.4], [-4.62, 11.42, 11.4], [-4.62, 13.05, 13.71], [-2.31, 8.16, 13.71], [-2.31, 9.79, 16.01], [-4.62, 11.42, 16.01], [-4.62, 6.53, 18.32], [-2.31, 8.16, 18.32], [-2.31, 9.79, 20.63], [-4.62, 11.42, 20.63], [-4.62, 6.53, 22.94], [-2.31, 8.16, 22.94], [-2.22, 9.8, 25.33], [-4.62, 11.36, 25.23], [-4.29, 6.11, 27.98], [-1.78, 9.39, 28.22], [-6.93, 10.26, 7.39], [-9.23, 11.57, 6.59], [-4.62, 12.99, 9.01], [-6.93, 8.11, 9.14], [-6.92, 9.79, 11.4], [-9.23, 11.42, 11.4], [-9.23, 13.05, 13.71], [-6.92, 8.16, 13.71], [-6.92, 9.79, 16.01], [-9.23, 11.42, 16.01], [-4.62, 13.05, 18.32], [-6.92, 8.16, 18.32], [-6.92, 9.79, 20.63], [-9.23, 11.42, 20.63], [-4.62, 13.05, 22.94], [-6.92, 8.16, 22.94], [-6.92, 9.7, 25.28], [-9.21, 11.35, 25.18], [-5.09, 12.37, 27.8], [-7.52, 8.49, 27.89], [2.3, 3.73, 7.39], [-0.0, 5.04, 6.59], [-9.23, 19.51, 9.01], [-11.54, 14.63, 9.14], [2.31, 3.26, 11.4], [0.0, 4.9, 11.4], [0.0, 6.53, 13.71], [-11.54, 14.69, 13.71], [2.31, 3.26, 16.01], [0.0, 4.9, 16.01], [0.0, 0.0, 18.32], [-11.54, 14.69, 18.32], [2.31, 3.26, 20.63], [0.0, 4.9, 20.63], [0.0, 0.0, 22.94], [-11.54, 14.69, 22.94], [-11.48, 16.08, 25.39], [0.08, 4.69, 24.98], [-9.28, 18.35, 28.06], [-11.72, 13.92, 27.17], [-2.31, 3.73, 7.39], [-4.62, 5.04, 6.59], [-0.0, 6.46, 9.01], [2.3, 8.11, 9.14], [-2.31, 3.26, 11.4], [-4.62, 4.9, 11.4], [-4.62, 6.53, 13.71], [2.31, 8.16, 13.71], [-2.31, 3.26, 16.01], [-4.62, 4.9, 16.01], [0.0, 6.53, 18.32], [2.31, 8.16, 18.32], [-2.31, 3.26, 20.63], [-4.62, 4.9, 20.63], [0.0, 6.53, 22.94], [2.31, 8.16, 22.94], [-2.41, 3.38, 25.13], [-4.62, 5.09, 25.31], [0.49, 5.73, 27.46], [-1.95, 2.54, 27.87], [-10.67, 10.53, 41.41], [-9.05, 12.19, 40.54], [-11.87, 12.2, 40.15], [-7.74, 15.96, 39.92], [-9.58, 9.41, 39.57], [-8.34, 13.83, 38.84], [-10.01, 11.81, 38.05], [-8.15, 17.3, 37.49], [-6.56, 14.88, 37.36], [-8.5, 9.53, 36.83], [-10.71, 10.46, 36.17], [-9.1, 12.34, 35.47], [-11.92, 12.18, 34.92], [-7.89, 15.88, 34.73], [-9.68, 9.42, 34.2], [-8.4, 13.78, 33.51], [-10.03, 11.85, 32.96], [-8.13, 17.3, 32.26], [-6.61, 14.93, 32.08], [-8.52, 9.46, 31.49], [-10.65, 10.63, 30.96], [-9.01, 12.4, 30.46], [-11.67, 12.54, 29.56], [-7.95, 16.37, 29.64], [-9.76, 9.44, 28.93], [-11.6, 15.75, 41.41], [-9.98, 17.41, 40.54], [1.05, 4.37, 40.15], [0.57, 1.6, 39.92], [-10.5, 14.63, 39.57], [-9.27, 19.05, 38.84], [-10.93, 17.03, 38.05], [0.16, 2.94, 37.49], [-12.1, 13.58, 37.36], [-9.42, 14.75, 36.83], [-11.64, 15.68, 36.17], [-10.03, 17.56, 35.47], [1.01, 4.35, 34.92], [0.41, 1.52, 34.73], [-10.59, 14.66, 34.22], [-9.33, 18.94, 33.57], [-10.92, 17.05, 32.91], [0.41, 2.92, 32.36], [-12.06, 13.58, 32.11], [-9.51, 14.87, 31.58], [-11.71, 15.56, 30.56], [-10.3, 17.58, 30.37], [0.68, 4.46, 29.84], [0.31, 1.56, 29.0], [-9.8, 14.59, 28.78], [-4.21, 6.61, 41.41], [-2.59, 8.27, 40.54], [-5.41, 8.28, 40.15], [-1.28, 12.04, 39.92], [-3.12, 5.49, 39.57], [-1.88, 9.91, 38.84], [-3.54, 7.89, 38.05], [-6.3, 6.86, 37.49], [-4.71, 4.44, 37.36], [-2.04, 5.61, 36.83], [-4.25, 6.54, 36.17], [-2.64, 8.42, 35.47], [-5.46, 8.27, 34.92], [-1.43, 11.96, 34.73], [-3.22, 5.49, 34.2], [-1.95, 9.8, 33.62], [-3.6, 7.85, 32.83], [-6.52, 6.61, 32.27], [-0.14, 10.74, 32.06], [-2.05, 5.59, 31.52], [-4.45, 6.39, 31.1], [-2.9, 7.66, 29.78], [-5.73, 8.01, 29.69], [-1.61, 11.67, 29.64], [-1.87, 5.12, 28.75], [1.33, 7.92, 41.41], [-1.67, 3.05, 40.54], [0.13, 9.59, 40.15], [-0.36, 6.82, 39.92], [2.42, 6.8, 39.57], [-0.96, 4.69, 38.84], [-2.62, 2.67, 38.05], [-0.77, 8.17, 37.49], [0.83, 5.75, 37.36], [3.5, 6.92, 36.83], [1.29, 7.85, 36.17], [-1.72, 3.2, 35.47], [0.08, 9.57, 34.92], [-0.51, 6.74, 34.73], [2.36, 6.83, 34.23], [-0.99, 4.62, 33.52], [-2.59, 2.75, 32.96], [-0.87, 8.04, 32.26], [0.86, 5.75, 32.18], [3.66, 7.02, 31.56], [1.35, 7.88, 31.17], [-1.54, 3.03, 30.47], [0.58, 9.94, 29.27], [-0.3, 7.19, 29.55], [2.42, 6.7, 29.02], [-5.14, 11.83, 41.41], [-3.52, 13.49, 40.54], [-6.33, 13.5, 40.15], [-6.82, 10.74, 39.92], [-4.04, 10.71, 39.57], [-7.42, 8.61, 38.84], [-4.47, 13.12, 38.05], [-7.23, 12.08, 37.49], [-5.63, 9.66, 37.36], [-2.96, 10.83, 36.83], [-5.17, 11.76, 36.17], [-3.57, 13.64, 35.47], [-6.38, 13.49, 34.92], [-6.97, 10.66, 34.73], [-4.16, 10.78, 34.19], [-7.51, 8.5, 33.54], [-4.57, 13.2, 32.79], [-7.16, 11.99, 32.36], [-5.73, 9.51, 32.12], [-3.06, 10.48, 31.62], [-5.21, 11.68, 30.92], [-3.74, 13.47, 29.97], [-6.63, 13.48, 29.71], [-6.99, 10.61, 29.36], [-4.13, 10.21, 29.16]], "largest_force_eV_per_A": 0.037}, "notes_on_the_results": {"warnings": ["The joined cell has rearranged, moving an atom of Te in CdTe by 1.5 Å and an atom of Pd in Pd₄Se by 1.4 Å, and another search could end elsewhere.", "The crystals have begun to react or mix, and the values include that. These atoms have lost at least half of their shortest bonds to their own crystal, and are bonded to the other: 2 Cd of CdTe (from Te to Pd), 2 Te of CdTe (from Cd to Pd) and 1 Pd of Pd₄Se (from Se to Te)."]}, "run_times": ["structure search with the learned potential PET-MAD and D3 (225 atoms): 587 s on 16 vCPUs (AMD EPYC).", "r²SCAN+rVV10 potentials and edges of a bulk crystal in our DFT code (2 atoms): 4 s on 16 vCPUs (AMD EPYC).", "HSE06 band edges of a bulk crystal in our DFT code (2 atoms): 9 s on 16 vCPUs (AMD EPYC).", "r²SCAN+rVV10 relaxation of a slab in our DFT code, 5 runs (100 to 225 atoms): 82 to 4,083 s each on 16 vCPUs (AMD EPYC, Intel Xeon).", "r²SCAN+rVV10 single point of a slab in our DFT code, 2 runs (225 atoms): 495 to 812 s each on 60 vCPUs (Intel Xeon).", "r²SCAN+rVV10 single point of a slab in our DFT code, 3 runs (100 to 125 atoms): 108 to 472 s each on 16 vCPUs (AMD EPYC, Intel Xeon)."]}